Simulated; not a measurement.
{"material": "perovskite SrTiO₃ with 3 Sn for Ti in 8 formula units, with its cations in a quasi-random order, stress-free", "wanted": "its energy against competing phases", "series": ["perovskite SrTiO₃ with 3 M for Ti in 8 formula units, with its cations in a quasi-random order, stress-free: M changes", "perovskite SrTiO₃ with n times 1 Sn for Ti, with its cations in a quasi-random order, stress-free: the share changes", "perovskite ATiO₃ with 3 Sn for Ti in 8 formula units, with its cations in a quasi-random order, stress-free: A changes"], "method": "Plane-wave PAW DFT in VASP 6.6.1 (a patched build, r10), at 0 K and without spin, in a neutral periodic cell, Sr₈Ti₅Sn₃O₂₄. It has a cutoff of 600 eV, mostly the GW potentials, a correction for Pulay stress, and 8 k-points, moved a quarter of a step off Γ. Its cations' order is the one in that cell whose pair correlations are nearest to a random alloy's. The learned potential PET-MAD searched for distortions from 34 shaken starts, and PBEsol relaxed its lowest minimum. As the cell repeats, its added Sn atoms form endless sheets of sites under 4 Å apart. Each functional relaxed the atoms and the lattice itself, and went on downhill wherever a vibration at Γ was unstable, alone or with a strain, whose stiffness was taken from the learned potential. So only distortions with this cell's period were tried. Each other phase has its own search and relaxations, in a cell and on a k-mesh of its own. HSE06's energies are for the r²SCAN+rVV10 structures, as PBEsol's on a fine k-mesh plus the hybrid's change from it on a coarse one.", "definitions": "A formula unit is that of the undoped host, SrTiO₃, with its share of any added or missing atoms. Energies have no zero-point or thermal part, and no surfaces. A cell's framework is the bonds of the cations on Ti's sites, up to 1.3 times each one's mean length. The cell counts as its phase while it keeps most of the ideal framework's bonds, gains few others, and keeps roughly its shape, so it may be tilted, distorted, or rebuilt around a dopant. Coordinations are Hoppe's effective ones. Other compounds of these elements, which weren't tried, may lie lower.", "known_errors": ["These energies have no check against measurements for such oxides.", "In four cases, finer k-meshes moved these energies by up to 1.5 meV per formula unit (6% of that difference), and HSE06's by up to 4 meV (1% of that one).", "A doped cell is one arrangement, and not an average over them. So the arrangement, and the cell's shape, can decide the sign of a change, and of a trend with the share.", "The learned potential slightly favours polar forms. Of the first 135 cells that were searched again from another seed, two ended lower, by 1 and 4 meV per formula unit. "], "a_formula_unit_could_split_into": {"perovskite SrTiO₃": 0.625, "perovskite SrSnO₃": 0.375}, "its energy over the compounds into which it could split, in meV per formula unit": {"r²SCAN+rVV10": 32.3, "PBEsol": 36.3, "LDA": 36.7, "HSE06": 38.4, "methods_agree_on_the_sign": "yes"}, "each_phase_in_r²SCAN+rVV10": {"perovskite": {"space_group": "P1", "a_b_c_A": [3.938, 3.939, 3.974], "volume_per_formula_unit_A3": 61.65, "mean_bond_A_and_coordination": {"Sr": [2.724, 10.4], "Sn": [2.037, 6.0], "Ti": [1.955, 5.8]}, "framework's_bonds": {"ideal": 48, "lost": 0, "new": 0}, "largest_shift_from_an_ideal_site_A": 0.45, "HSE06_gap_eV": 3.71}, "perovskite SrTiO₃": {"space_group": "Cc", "a_b_c_A": [3.899, 3.899, 3.894], "volume_per_formula_unit_A3": 59.2, "mean_bond_A_and_coordination": {"Sr": [2.743, 11.7], "Ti": [1.949, 5.9]}, "framework's_bonds": {"ideal": 24, "lost": 0, "new": 0}, "largest_shift_from_an_ideal_site_A": 0.13, "HSE06_gap_eV": 3.49}, "perovskite SrSnO₃": {"space_group": "Pnma", "a_b_c_A": [4.039, 4.039, 4.034], "volume_per_formula_unit_A3": 65.81, "mean_bond_A_and_coordination": {"Sr": [2.672, 8.4], "Sn": [2.057, 6.0]}, "framework's_bonds": {"ideal": 24, "lost": 0, "new": 0}, "largest_shift_from_an_ideal_site_A": 0.4, "HSE06_gap_eV": 3.63}}, "run_times": ["a search with the learned potential PET-MAD, 3 runs (20 to 40 atoms): 63 to 255 s each on 16 vCPUs (AMD EPYC, Intel Xeon).", "PBEsol relaxation in VASP, 2 runs (40 atoms): 344 to 515 s each on 32 vCPUs (AMD EPYC, Intel Xeon).", "PBEsol forces on displaced atoms in VASP, 13 runs (40 atoms): 1,242 to 2,803 s each on 32 vCPUs (AMD EPYC, Intel Xeon).", "r²SCAN+rVV10 relaxation in VASP, 2 runs (40 atoms): 862 to 1,215 s each on 32 vCPUs (AMD EPYC, Intel Xeon).", "PBEsol permittivity and Born charges by perturbation theory in VASP, 2 runs (40 atoms): 2,621 to 4,296 s each on 32 vCPUs (AMD EPYC).", "r²SCAN+rVV10 forces on displaced atoms in VASP, 11 runs (40 atoms): 874 to 1,601 s each on 32 vCPUs (AMD EPYC, Intel Xeon).", "r²SCAN+rVV10 relaxation under constant forces in VASP, 6 runs (40 atoms): 773 to 1,988 s each on 32 vCPUs (AMD EPYC).", "r²SCAN+rVV10 levels on a fine mesh in VASP (40 atoms): 913 s on 32 vCPUs (AMD EPYC).", "PBEsol relaxation under constant forces in VASP, 3 runs (40 atoms): 375 to 1,262 s each on 32 vCPUs (AMD EPYC, Intel Xeon).", "PBEsol levels on a fine mesh in VASP, 2 runs (40 atoms): 912 to 938 s each on 32 vCPUs (AMD EPYC).", "LDA relaxation in VASP (40 atoms): 864 s on 32 vCPUs (Intel Xeon).", "LDA forces on displaced atoms in VASP, 4 runs (40 atoms): 501 to 1,753 s each on 32 vCPUs (AMD EPYC, Intel Xeon).", "LDA permittivity and Born charges by perturbation theory in VASP (40 atoms): 4,002 s on 32 vCPUs (AMD EPYC).", "LDA relaxation under constant forces in VASP, 3 runs (40 atoms): 781 to 1,265 s each on 32 vCPUs (AMD EPYC).", "LDA levels on a fine mesh in VASP (40 atoms): 612 s on 32 vCPUs (Intel Xeon).", "HSE06 single point in VASP, 3 runs (20 to 40 atoms): 371 to 1,652 s each on 32 vCPUs (AMD EPYC, Intel Xeon).", "dielectric-dependent hybrid single point in VASP (40 atoms): 1,052 s on 32 vCPUs (AMD EPYC).", "PBEsol relaxation in VASP, 4 runs (20 atoms): 125 to 316 s each on 16 vCPUs (AMD EPYC, Intel Xeon).", "PBEsol forces on displaced atoms in VASP, 4 runs (20 atoms): 845 to 1,289 s each on 16 vCPUs (AMD EPYC).", "r²SCAN+rVV10 relaxation in VASP, 3 runs (20 atoms): 293 to 1,237 s each on 16 vCPUs (AMD EPYC).", "PBEsol permittivity and Born charges by perturbation theory in VASP, 2 runs (20 atoms): 1,308 to 2,349 s each on 16 vCPUs (AMD EPYC).", "r²SCAN+rVV10 forces on displaced atoms in VASP, 6 runs (20 atoms): 593 to 982 s each on 16 vCPUs (AMD EPYC).", "LDA relaxation in VASP, 2 runs (20 atoms): 261 to 856 s each on 16 vCPUs (AMD EPYC).", "LDA forces on displaced atoms in VASP, 4 runs (20 atoms): 135 to 669 s each on 16 vCPUs (AMD EPYC).", "PBEsol levels on a fine mesh in VASP, 2 runs (20 atoms): 176 to 277 s each on 16 vCPUs (AMD EPYC)."]}